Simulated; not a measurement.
{"formula": "RaGeF6", "space_group": "R-3", "property": "orbital make-up of the electronic states", "method": {"name": "r²SCAN, with Löwdin's projections of the states", "program": "our DFT code", "known_error": "In our tests on 61 crystals, our DFT code and VASP agreed within 0.05 eV on a centre and 1 point on a share nine times in ten, but another choice of orbitals often changes a share by 10 to 60% of itself, and typically moves a centre by 0.1 eV, or by 0.3 for an early metal's d and 0.7 for a metal's p."}, "notes": ["Our DFT code projects the states on free atoms' orbitals, made orthogonal by Löwdin's method, and our own script averages over energy, so counts and shares are approximate.", "A shell's centre is the mean energy of the middle 80% of its filled states, over all its element's atoms, and its marks are the means around their 10% and 90% points. Its count includes its share of the bonds, so a formally empty shell has one too.", "What a shell has below the lowest energy that is counted, as in the 2s bands of N, O and F, is left out, so its count can be short.", "Energies are from the valence-band top, and states are counted down to −12 eV, or −17 for Ge 4s. A shell may have gaps between its marks, so its centre is a mean and needn't be a level. Weight in a distant band can pull a mark far out, and the centre too.", "The shares of the highest filled and the lowest empty state are means over any states that are degenerate with them. Those within 0.3 eV can differ, since a flatter band nearby can outweigh that state.", "The empty d shell of Ra is projected on for the shares, and not for the counts.", "The d shell of Ra is wide enough to take in part of the neighbours' states, so its weight in the filled states can be too high.", "The values leave out spin–orbit coupling.", "The remaining notes are on the crystal's structure and ground state.", "Nearly all the compounds of Ra from which the hull is built are copies of like elements' compounds, so a missing competing phase is likelier than usual.", "The gap of a halide in r²SCAN is typically 25 to 35% too narrow, by our tests."], "caution": "Some of these results are doubtful; see the notes after them.", "structure": {"cell": {"a": 7.406, "c": 7.28}, "sites": [["Ra", "3a", 0, 0, 0], ["Ge", "3b", 0, 0, 0.5], ["F", "18f", 0.0749, 0.2223, 0.6473]], "relaxed_in": "r²SCAN", "starting_structure": "a guess, made by putting other elements into another crystal's structure, with its cell estimated from like compounds, by learned potentials and a fit to DFT's volumes"}, "values": {"filled_shells": {"Ge 4s": {"electrons_per_atom": 0.5, "centre_eV": -6.31, "lower_mark_eV": -7.1, "upper_mark_eV": -5.8}, "Ge 4p": {"electrons_per_atom": 0.7, "centre_eV": -3.55, "lower_mark_eV": -4.0, "upper_mark_eV": -2.9}, "F 2p": {"electrons_per_atom": 5.7, "centre_eV": -1.52, "lower_mark_eV": -4.1, "upper_mark_eV": -0.3}}, "shares_within_0.3_eV_of_the_valence_band_top_percent": {"F 2p": 99, "the rest": 1}, "shares_within_0.3_eV_of_the_conduction_band_bottom_percent": {"Ge 4s": 29, "F 2p": 15, "Ra 6d": 1, "the rest": 54}, "shares_of_the_highest_filled_state_percent": {"F 2p": 100}, "shares_of_the_lowest_empty_state_percent": {"Ge 4s": 27, "F 2p": 13, "Ra 6d": 1, "the rest": 59}}, "ground_state": {"method": "r²SCAN", "program": "our DFT code", "energy_above_hull_meV_per_atom": 0, "magnetic_order": "none"}, "notes_on_the_results": {"notes": ["The rest of the states lies in shells that aren't named, such as most elements' outer s, or in no orbital, as between the atoms. At the conduction-band bottom it is so large that the named shells are a poor description. Most metals' empty p shells aren't projected on, so their neighbours' counts and shares take in part of that weight."]}, "run_times": {"this_property": ["Our DFT code, r²SCAN single point with density of states, 2 runs (8 atoms, 5×5×5 k-mesh, 12×12×12 k-mesh for the density of states): 10 to 16 s each on 16 vCPUs (Intel Xeon).", "Of these, the runs added for the analysis of the shells (methods run: r²SCAN) used 4.3 vCPU-minutes.", "Of these, the runs added for the analysis of the band edges (methods run: r²SCAN) used 2.7 vCPU-minutes.", "A calculation may also rest on runs that weren't added for it."]}}